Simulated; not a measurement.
{"series": "Adsorption of the radicals CH3, NH2, OH and F on W(110), with half a layer of O in threefold hollows (2×1)", "what_changes": "the element", "about": "These values are gathered from the members' own records, and the series may have further members that aren't given here. A pair of members is compared in the methods that have both. The methods disagree on it if two put it in opposite orders, each by more than any stated margin, and it's otherwise too close to tell if one is within that margin. Signs are counted likewise. A percentage is null where the mean size is within the margin. Agreement between methods doesn't show that they're right.", "quantities": [{"quantity": "adsorption energy, in eV", "methods_and_checks": ["Plane-wave PAW DFT, with one adsorbate in a periodic slab's cell. A learned potential proposed the poses, r²SCAN+rVV10 relaxed the best, and the other functionals took its lowest structure, which they relaxed again on metals and left as it was elsewhere, so another form may be lower in them. Each value is for the lowest structure found in which the adsorbate stays whole, counted from the clean slab and the free adsorbate, and is negative for binding. A member that reacted in every start, or in effect in its lowest structure, is missing. Reactions weren't searched for and no barrier was calculated, so a member with no remark on a lower product may be only metastable too. Members can also differ in their cell, as each one's coverage shows, and unlike surfaces in their slab's thickness and in how fully they're ended."], "members": [{"member": "NH2", "note": "0.9 per nm²; N bonded to the surface's W at 2.12 Å; its class is unchecked against measurements", "r²SCAN+rVV10": -3.69, "rev-vdW-DF2": -3.73, "vdW-DF2": -3.12, "RPBE": -3.07}, {"member": "OH", "note": "0.9 per nm²; O bonded to the surface's W at 2.10 Å; its class is unchecked against measurements", "r²SCAN+rVV10": -4.27, "rev-vdW-DF2": -4.27, "vdW-DF2": -3.75, "RPBE": -3.58}, {"member": "F", "note": "0.9 per nm²; F bonded to the surface's W at 2.08 Å; its class is unchecked against measurements", "r²SCAN+rVV10": -4.88, "rev-vdW-DF2": -4.92, "vdW-DF2": -4.6, "RPBE": -4.39}], "agreement": {"margin": 0.05, "all methods": {"on_each_member's_sign": {"agree": 3, "disagree": 0}, "on_each_pair's_order": {"agree": 3, "disagree": 0}}, "rev-vdW-DF2 against r²SCAN+rVV10": {"on_each_member's_sign": {"agree": 3, "disagree": 0}, "on_each_pair's_order": {"agree": 3, "disagree": 0}, "mean_difference": -0.0267, "mean_absolute_difference_as_percent_of_the_mean_size": 0.6, "mean_absolute_difference_in_changes_between_members_as_percent_of_their_mean_size": 3.4}, "vdW-DF2 against r²SCAN+rVV10": {"on_each_member's_sign": {"agree": 3, "disagree": 0}, "on_each_pair's_order": {"agree": 3, "disagree": 0}, "mean_difference": 0.457, "mean_absolute_difference_as_percent_of_the_mean_size": 10.7, "mean_absolute_difference_in_changes_between_members_as_percent_of_their_mean_size": 24.4}, "RPBE against r²SCAN+rVV10": {"on_each_member's_sign": {"agree": 3, "disagree": 0}, "on_each_pair's_order": {"agree": 3, "disagree": 0}, "mean_difference": 0.6, "mean_absolute_difference_as_percent_of_the_mean_size": 14.0, "mean_absolute_difference_in_changes_between_members_as_percent_of_their_mean_size": 16.8}}}]}